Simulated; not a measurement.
{"material": "amorphous Si₆₆Y₁₉Al₁₅ oxide", "family": "silicate, aluminate and oxynitride glasses", "design": {"Al": 15, "Mg": 0, "Sr": 0, "La": 0, "Y": 19, "Sc": 0, "Ta": 0, "Ti": 0, "nitrogen": 0}, "nominal_atomic_percent": {"Si": 23.32, "Y": 6.71, "Al": 5.3, "O": 64.66}, "method": "One small cell of this glass, which a learned potential quenched from the melt. r²SCAN in the DFT code relaxed the atoms without spin, in a cell whose volume the potential had set, and HSE06 was run on the result. A gap lies between a cell's highest filled and lowest empty levels at Γ, so tail and defect states count. The formation energy is from the elements' crystals and O₂ and N₂ molecules, with no correction. The quench is many orders of magnitude faster than any real melt's, and the glass has no hydrogen or pores, so a deposited film may be denser or lighter. This composition may crystallise or unmix when it is really melted.", "check_against_measurements": "None of these values has been checked against measurements.", "atoms_in_the_cell": {"Al": 4, "O": 53, "Si": 19, "Y": 6}, "shows_crystalline_order": false, "formation_energy_ev_per_atom": -3.116, "r2scan_gap_ev": 4.898, "hse06_gap_ev": 6.002, "relaxation": {"converged": true, "steps": 6, "energy_change_ev": -0.133, "largest_force_left_ev_per_angstrom": 0.041}, "structure_from_the_learned_potential": {"cubic_cell_side_angstrom": 10.547, "positions_angstrom": {"Al": [[0.459, 3.968, 6.67], [4.142, 4.944, 0.061], [8.735, 6.921, 7.907], [0.699, 3.631, 2.282]], "O": [[7.863, 5.579, 8.551], [6.463, 8.031, 4.455], [5.98, 5.35, 3.125], [1.37, 7.768, 5.048], [4.211, 7.848, 8.887], [2.282, 10.483, 6.369], [2.854, 1.413, 3.785], [1.821, 8.267, 2.446], [4.526, 3.011, 7.736], [9.553, 4.142, 5.739], [4.546, 7.973, 6.327], [0.088, 0.143, 5.042], [8.148, 6.3, 0.471], [0.229, 10.25, 1.996], [2.252, 7.447, 7.464], [10.273, 7.027, 7.175], [8.144, 0.172, 5.958], [10.497, 2.168, 2.746], [0.832, 3.924, 0.568], [8.386, 6.182, 4.554], [0.851, 2.273, 6.479], [5.149, 9.923, 0.716], [8.893, 1.371, 0.846], [10.267, 7.837, 0.955], [5.85, 4.243, 5.646], [8.745, 8.125, 9.255], [2.68, 5.175, 9.684], [4.18, 0.85, 9.228], [4.972, 3.013, 3.512], [8.574, 0.365, 3.255], [7.754, 8.816, 1.024], [6.395, 9.873, 9.017], [1.383, 5.377, 5.881], [10.287, 4.874, 3.237], [0.494, 4.344, 8.386], [4.063, 6.841, 3.975], [2.232, 2.602, 9.198], [8.935, 8.701, 4.445], [2.28, 3.918, 3.127], [5.51, 7.649, 1.896], [3.763, 5.697, 1.626], [1.649, 9.337, 10.458], [4.183, 5.548, 7.205], [4.425, 9.447, 4.032], [3.367, 3.587, 5.449], [4.451, 3.247, 10.407], [7.782, 7.775, 6.701], [6.447, 1.504, 0.077], [0.199, 10.438, 7.779], [7.755, 3.73, 3.849], [7.795, 3.711, 10.508], [5.796, 5.611, 10.208], [8.365, 1.607, 8.842]], "Si": [[3.349, 2.913, 3.932], [8.798, 7.801, 0.334], [6.156, 4.023, 4.041], [4.474, 4.09, 6.52], [7.933, 2.099, 10.284], [9.057, 10.306, 4.735], [4.844, 8.096, 4.77], [1.1, 6.902, 6.396], [3.846, 2.493, 9.138], [9.704, 0.94, 2.151], [3.865, 7.086, 7.524], [1.486, 4.055, 9.623], [4.873, 6.354, 2.568], [7.931, 7.605, 5.112], [0.825, 0.69, 6.488], [9.033, 4.682, 4.339], [7.402, 5.197, 10.034], [5.561, 0.312, 10.006], [0.913, 8.923, 1.263]], "Y": [[5.878, 7.971, 10.266], [2.351, 9.632, 8.52], [2.209, 9.956, 4.099], [1.765, 6.239, 3.518], [8.439, 10.225, 8.018], [6.354, 9.612, 2.54]]}}, "structure_relaxed_by_dft": {"cubic_cell_side_angstrom": 10.547, "positions_angstrom": {"Al": [[0.428, 3.96, 6.69], [4.14, 4.909, 0.072], [8.727, 6.909, 7.901], [0.717, 3.591, 2.288]], "O": [[7.88, 5.562, 8.572], [6.466, 8.024, 4.432], [6.028, 5.362, 3.111], [1.401, 7.782, 5.042], [4.228, 7.857, 8.838], [2.288, 10.507, 6.367], [2.885, 1.41, 3.754], [1.802, 8.281, 2.443], [4.558, 3.068, 7.769], [9.526, 4.155, 5.755], [4.492, 8.007, 6.283], [0.097, 0.12, 5.059], [8.039, 6.358, 0.483], [0.197, 10.238, 1.957], [2.229, 7.456, 7.471], [10.255, 7.077, 7.138], [8.156, 0.173, 5.988], [0.004, 2.126, 2.805], [0.852, 3.869, 0.574], [8.4, 6.176, 4.533], [0.839, 2.274, 6.48], [5.104, 9.876, 0.668], [8.9, 1.435, 0.901], [10.257, 7.805, 0.945], [5.866, 4.266, 5.633], [8.712, 8.128, 9.257], [2.691, 5.131, 9.686], [4.212, 0.863, 9.213], [4.986, 3.035, 3.498], [8.583, 0.371, 3.296], [7.78, 8.885, 1.015], [6.411, 9.889, 9.02], [1.35, 5.388, 5.872], [10.3, 4.852, 3.24], [0.479, 4.346, 8.405], [4.091, 6.838, 3.944], [2.243, 2.581, 9.166], [8.946, 8.694, 4.485], [2.292, 3.919, 3.149], [5.547, 7.641, 1.856], [3.788, 5.678, 1.632], [1.619, 9.314, 10.442], [4.16, 5.564, 7.144], [4.443, 9.445, 3.978], [3.394, 3.536, 5.466], [4.453, 3.217, 10.439], [7.732, 7.718, 6.698], [6.452, 1.455, 0.158], [0.214, 10.458, 7.796], [7.766, 3.714, 3.847], [7.743, 3.723, 0.008], [5.761, 5.612, 10.174], [8.362, 1.642, 8.901]], "Si": [[3.365, 2.913, 3.936], [8.778, 7.811, 0.338], [6.176, 4.034, 4.034], [4.496, 4.09, 6.513], [7.912, 2.114, 10.341], [9.062, 10.3, 4.77], [4.852, 8.097, 4.738], [1.089, 6.912, 6.386], [3.858, 2.502, 9.144], [9.71, 0.942, 2.188], [3.84, 7.096, 7.481], [1.487, 4.027, 9.621], [4.908, 6.351, 2.55], [7.931, 7.59, 5.11], [0.828, 0.699, 6.495], [9.039, 4.67, 4.34], [7.368, 5.2, 10.045], [5.567, 0.309, 10.004], [0.891, 8.908, 1.254]], "Y": [[5.911, 7.97, 10.208], [2.337, 9.644, 8.516], [2.212, 9.977, 4.111], [1.754, 6.239, 3.535], [8.456, 10.275, 8.056], [6.323, 9.619, 2.484]]}}, "run_times": ["a learned potential's quench at 7 K/ps in LAMMPS, 4 melts to a run, 4 runs (399 atoms): 3,776 to 3,981 s each on 4 vCPUs (AMD EPYC).", "a learned potential's quench of 6 small cells in LAMMPS (82 atoms): 234 s on 4 vCPUs (AMD EPYC).", "r²SCAN relaxation, 6 runs (82 atoms): 28 to 155 s each on 16 vCPUs (AMD EPYC, Intel Xeon).", "r²SCAN single point, 6 runs (82 atoms): 5 to 19 s each on 16 vCPUs (AMD EPYC, Intel Xeon).", "HSE06 single point, 6 runs (82 atoms): 10 to 29 s each on 16 vCPUs (AMD EPYC, Intel Xeon)."]}